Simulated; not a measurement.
{"series": "The slip by 1/3[1 -1 0 0] on (0 0 0 1) in hcp Ti, by normal strain", "what_changes": "the normal strain", "about": "These values are gathered from the members' own records, and the series may have further members that aren't given here. A pair of members is compared in the methods that have both. The methods disagree on it if two put it in opposite orders, each by more than any stated margin, and it's otherwise too close to tell if one is within that margin. Signs are counted likewise. A percentage is null where the mean size is within the margin. Agreement between methods doesn't show that they're right.", "quantities": [{"quantity": "the highest energy on the straight path, in mJ/m²", "methods_and_checks": [{"for": ["−3% of normal strain", "+3% of normal strain"], "about": "r²SCAN relaxed a member in the DFT code, with plane waves and PAW, and any other functional is a single point on that structure, scaled to its own volume but for HSE06 and TASK. The strain lies along the normal, with the plane's lattice held. Every functional's energy is at r²SCAN's constant normal stress, and counts the work done against that, which is most of the strain's effect, so their agreement on it says little. The energy of slip hasn't been checked against measurements. The effect of strain or of carriers hasn't been checked against measurements."}, {"for": ["none"], "about": "r²SCAN relaxed a member in the DFT code, with plane waves and PAW, and any other functional is a single point on that structure, scaled to its own volume but for HSE06 and TASK. The energy of slip hasn't been checked against measurements."}], "members": [{"member": "−3% of normal strain", "note": "r²SCAN gave atoms moments of up to 0.52 μB, though the host isn't a magnet. It tends to overstate metals' magnetism.", "r2SCAN": 516.0, "PBEsol": 450.0, "RPBE": 453.0, "LDA": 422.0}, {"member": "none", "note": "r²SCAN gave atoms moments of up to 0.56 μB, though the host isn't a magnet. It tends to overstate metals' magnetism.", "r2SCAN": 462.0, "PBEsol": 408.0, "RPBE": 393.0, "LDA": 397.0}, {"member": "+3% of normal strain", "note": "For 4 of the structures r²SCAN's search found a state with moments on most atoms of an element, of up to 0.6 μB, and up to 3.1 meV an atom lower. The host isn't a magnet, so that was taken as the functional's error, and the state without spin is given. Other structures kept more local moments, so their energies may be too low against these. r²SCAN gave atoms moments of up to 0.37 μB, though the host isn't a magnet. It tends to overstate metals' magnetism. The straight path has a cusp or a jump between two of its points, so its true top may lie between them.", "r2SCAN": 441.0, "PBEsol": 375.0, "RPBE": 358.0, "LDA": 365.0}], "agreement": {"margin": 5.0, "all methods": {"on_each_member's_sign": {"agree": 3, "disagree": 0}, "on_each_pair's_order": {"agree": 3, "disagree": 0}}, "PBEsol against r2SCAN": {"on_each_member's_sign": {"agree": 3, "disagree": 0}, "on_each_pair's_order": {"agree": 3, "disagree": 0}, "mean_difference": -62.0, "mean_absolute_difference_as_percent_of_the_mean_size": 13.1, "mean_absolute_difference_in_changes_between_members_as_percent_of_their_mean_size": 16.0}, "RPBE against r2SCAN": {"on_each_member's_sign": {"agree": 3, "disagree": 0}, "on_each_pair's_order": {"agree": 3, "disagree": 0}, "mean_difference": -71.7, "mean_absolute_difference_as_percent_of_the_mean_size": 15.2, "mean_absolute_difference_in_changes_between_members_as_percent_of_their_mean_size": 26.7}, "LDA against r2SCAN": {"on_each_member's_sign": {"agree": 3, "disagree": 0}, "on_each_pair's_order": {"agree": 3, "disagree": 0}, "mean_difference": -78.3, "mean_absolute_difference_as_percent_of_the_mean_size": 16.6, "mean_absolute_difference_in_changes_between_members_as_percent_of_their_mean_size": 38.7}}}]}